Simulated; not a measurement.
{"material": "Fm-3m BaSe(100) on C2/c GdNbO₄(110)", "family": "junctions of semiconductors and insulators", "design": {"substrate": "GdNbO4", "film": "BaSe", "fit": 1}, "method": "One abrupt interface between two stoichiometric slabs in vacuum, at 0 K, with the film strained to the substrate. Indices are on the axes of each space group's standard setting. Each crystal was relaxed beforehand in r²SCAN+rVV10 in VASP. The learned potential PET-MAD ranked its faces and endings, and with D3 chose the arrangement, and but for magnetic metals and some other magnets set the film's thinning and inner displacements and each slab's far face, which DFT holds as they are. r²SCAN+rVV10 in our DFT code (PAW, 480 eV, dipole correction) relaxed up to 6 Å on each side of the interface, and the same atoms of each slab alone, for up to three pairs of endings. The values are those of the pair with the highest work of separation less the cost of its two cuts, which is the potential's less what the bare slabs gain in DFT. Band edges are those of the unstrained bulk crystals in HSE06, plus any spin–orbit shift from r²SCAN in VASP, lined up by the atoms' potentials in each slab's middle, and followed to the interface along any field there.", "check_against_measurements": {"summary": "The valence offsets were compared with published measurements on 103 pairs, whatever face was measured, and the conduction offsets on 40, many of them derived from measured gaps. They were 0.91 and 0.93 eV off (root mean square). Half of the valence offsets were within 0.38 eV, but 19 missed by over 1 eV, and the worst by 3.9 eV. Sorted afterwards, those with a face that is said to be made neutral by a partly filled plane, or with a warning of a field, did no better than predicting no change, and those with a gap of over 6 eV were about 1.2 eV off. The work and the dipole are unchecked. About a fifth of the library was added after this comparison: most of its magnets, ordered alloys and semimetals, every crystal of over 24 atoms, and those with Pr, Nd or a noble gas.", "properties": {"valence offset": {"bar": "missed, with a mean error in a change of 0.92 eV, against a bar of 0.35 and 1.76 for predicting no change", "least_change_taken_as_resolved": "0.95 eV"}, "conduction offset": {"bar": "missed, with a mean error in a change of 0.70 eV, against a bar of 0.35 and 1.42 for predicting no change", "least_change_taken_as_resolved": "0.95 eV"}}}, "known_limit": "Where our DFT code holds a lanthanide's 4f shell in the core, it uses pslibrary's PAW files with an added f projector. That projector was set by agreement with VASP, so a repeat in VASP isn't wholly independent. Our DFT code often warns that a k-mesh, which is shifted off Γ, lacks the crystal's symmetry. For 107 bulk crystals with that warning, the HSE06 gaps were within 0.1 eV of VASP's. Its effect on the slabs is untested.", "warnings": ["The 4f electrons of Gd are held in the core, as for a trivalent atom, by pslibrary's PAW files with an added f projector that was set by agreement with VASP.", "Nothing tests how far the two crystals would react in time, or whether this interface could be grown. Other faces, endings or oxygen contents can give very different values."], "substrate": {"formula": "GdNbO4", "space_group": "C2/c", "lattice_lengths_A": [7.089, 11.015, 5.095], "face": "(110)", "cells_in_the_ending": 1, "outer_planes_before_relaxing": "GdO, O at 0.5 Å, O at 0.8 Å, NbO at 1.4 Å", "on_the_relaxed_bare_face": "each element's outermost atom lies at a depth of 0.0 Å for O, 0.4 Å for Gd and 1.3 Å for Nb", "hse06_gap_eV": 5.19, "r2scan_rvv10_gap_without_spin_orbit_coupling_eV": 4.12, "spin_orbit_coupling_included": true, "bare_ionisation_energy_eV": 6.19, "bare_electron_affinity_eV": 1.0}, "film": {"formula": "BaSe", "space_group": "Fm-3m", "lattice_lengths_A": [6.609, 6.609, 6.609], "face": "(100)", "cells_in_the_ending": 1, "outer_planes_before_relaxing": "BaSe, BaSe at 3.3 Å", "on_the_relaxed_bare_face": "each element's outermost atom lies at a depth of 0.0 Å for Se and 0.0 Å for Ba", "note": "The lattice lengths are the unstrained crystal's, and the bare levels the strained film's.", "hse06_gap_eV": 2.67, "r2scan_rvv10_gap_without_spin_orbit_coupling_eV": 2.31, "spin_orbit_coupling_included": true, "bare_ionisation_energy_eV": 4.63, "bare_electron_affinity_eV": 1.96}, "fit": "3 cells of BaSe(100) on 2 of GdNbO₄(110), with [001] along [1-10], in 62.3 Å² and 132 atoms; the film is strained by +0.0% and −4.9% in the plane and +1.0% along its normal", "values": {"valence_offset_eV": 2.08, "conduction_offset_eV": -0.44, "work_of_separation_J_per_m2": 0.84, "shortest_distance_across_A": 2.72, "interface_dipole_eV": 0.52, "alignment": "straddling (type I), with the lower conduction edge in BaSe and the higher valence edge in BaSe"}, "standard_errors": {}, "definitions": {"valence_offset_eV": "The film's valence edge less the substrate's.", "conduction_offset_eV": "The film's conduction edge less the substrate's.", "work_of_separation_J_per_m2": "The energy to part the interface into two relaxed slabs, with the film still strained.", "shortest_distance_across_A": "The shortest distance between an atom of the substrate and one of the film.", "interface_dipole_eV": "How far joining raises the film's levels against the substrate's, from where a common vacuum level puts them."}, "search": ["the learned potential PET-MAD, with D3's dispersion, relaxed 32 placings, and has a work of separation of 0.95 J/m² for this one", "GdNbO₄ ends, before relaxing and in one cell of its face, in GdO, O at 0.5 Å, O at 0.8 Å, NbO at 1.4 Å", "BaSe ends, before relaxing and in one cell of its face, in BaSe, BaSe at 3.3 Å", "the potential has no spin, and was given Y in place of Gd"], "other_endings": [], "bonding": "shortest distance across 2.72 Å (Ba–O, the film's atom first); contacts within 1.17 times their covalent radii and 0.7 Å of both atoms' shortest: Ba–O 6.4 per nm² at 2.72–3.17 Å, Se–Gd 3.2 per nm² at 2.94–2.99 Å", "structure": {"cell_A": [[-2.349, 6.114, 0.0], [-7.841, -6.114, 0.0], [0.0, 0.0, 50.4]], "symbols": "Gd O O O Nb O O Nb O O O Gd Gd O O O Nb O O Nb O O O Gd Gd O O O Nb O O Nb O O O Gd Gd O O O Nb O O Nb O O O Gd Gd O O O Nb O O Nb O O O Gd Gd O O O Nb O O Nb O O O Gd Gd O O O Nb O O Nb O O O Gd Gd O O O Nb O O Nb O O O Gd Ba Se Ba Se Ba Se Ba Se Ba Se Ba Se Ba Se Ba Se Ba Se Ba Se Ba Se Ba Se Ba Se Ba Se Ba Se Ba Se Ba Se Ba Se", "substrate_atoms": 96, "positions_from_the_learned_potential_A": [[-2.55, -1.77, 7.05], [-1.1, -0.03, 6.58], [-4.07, 2.26, 7.16], [-1.44, 2.84, 7.5], [-5.23, 0.91, 7.83], [-3.88, -0.42, 8.16], [-3.79, 4.39, 8.84], [-2.58, 2.93, 9.01], [-1.24, 1.06, 9.42], [-3.75, 1.69, 9.88], [-9.24, -2.45, 10.23], [-2.84, -0.45, 10.28], [-5.36, 2.08, 11.48], [-4.06, 4.05, 11.51], [-4.42, -0.1, 11.91], [-1.88, 0.53, 12.22], [-2.83, 4.71, 12.73], [-1.63, 3.31, 12.99], [-4.22, 2.1, 13.48], [-3.03, 0.71, 13.75], [-1.63, -1.23, 14.25], [-4.18, -0.6, 14.56], [-1.83, 1.37, 15.0], [-5.57, 3.33, 15.01], [-0.68, -0.22, 16.24], [-4.42, 1.74, 16.26], [-2.07, 3.71, 16.7], [-4.62, 4.34, 17.0], [-3.22, 2.4, 17.51], [-2.03, 1.01, 17.77], [-4.62, -0.2, 18.27], [-3.42, -1.6, 18.53], [-4.38, 2.58, 19.04], [-1.83, 3.21, 19.34], [-2.22, -0.95, 19.79], [-0.88, 1.02, 19.75], [-3.36, 3.55, 20.99], [-4.87, -0.59, 20.94], [-2.46, 1.39, 21.37], [-4.97, 2.07, 21.69], [-3.6, 0.08, 22.09], [-2.33, -1.25, 22.5], [-2.26, 3.4, 23.2], [-0.85, 2.2, 23.64], [-4.6, 0.36, 23.64], [-1.86, 0.9, 24.59], [-5.21, 3.13, 24.59], [-3.54, 4.79, 24.35], [-7.65, -1.77, 7.05], [-6.2, -0.03, 6.58], [-6.82, -3.85, 7.16], [-6.54, 2.84, 7.5], [-7.98, -5.2, 7.83], [-8.98, -0.42, 8.16], [-6.53, -1.72, 8.84], [-5.33, -3.18, 9.01], [-6.34, 1.06, 9.42], [-6.49, -4.42, 9.88], [-4.14, -2.45, 10.23], [-7.94, -0.45, 10.28], [-8.11, -4.03, 11.48], [-6.8, -2.06, 11.51], [-9.52, -0.1, 11.91], [-6.97, 0.53, 12.22], [-5.57, -1.41, 12.73], [-4.38, -2.8, 12.99], [-6.97, -4.01, 13.48], [-8.12, 0.71, 13.75], [-6.72, -1.23, 14.25], [-9.27, -0.6, 14.56], [-6.93, 1.37, 15.0], [-8.32, -2.78, 15.01], [-5.77, -0.22, 16.24], [-7.16, -4.38, 16.26], [-4.82, -2.41, 16.7], [-7.37, -1.77, 17.0], [-5.97, -3.71, 17.51], [-7.13, 1.01, 17.77], [-9.71, -0.2, 18.27], [-8.52, -1.6, 18.53], [-7.12, -3.54, 19.04], [-4.57, -2.9, 19.34], [-7.32, -0.93, 19.77], [-5.98, 1.05, 19.74], [-6.19, -2.54, 20.98], [-9.94, -0.56, 21.03], [-7.54, 1.45, 21.45], [-7.71, -4.06, 21.96], [-8.73, 0.16, 22.23], [-7.48, -1.22, 22.48], [-5.04, -2.49, 23.0], [-6.09, 2.25, 23.25], [-9.77, 0.21, 23.79], [-7.1, 0.98, 24.21], [-7.76, -2.8, 24.79], [-6.19, -1.08, 24.25], [-5.38, -0.55, 43.8], [-6.56, 2.51, 43.82], [-6.56, 2.51, 40.53], [-5.38, -0.55, 40.53], [-5.39, -0.55, 37.19], [-6.56, 2.5, 37.19], [-6.56, 2.5, 33.85], [-5.39, -0.55, 33.85], [-5.37, -0.59, 30.47], [-6.52, 2.47, 30.46], [-6.56, 2.34, 26.86], [-5.37, -0.71, 27.05], [-3.55, 3.53, 43.8], [-2.38, 0.47, 43.82], [-2.38, 0.47, 40.53], [-3.55, 3.53, 40.53], [-3.56, 3.52, 37.19], [-2.38, 0.47, 37.19], [-2.38, 0.47, 33.85], [-3.56, 3.52, 33.85], [-3.6, 3.61, 30.5], [-2.43, 0.55, 30.54], [-2.44, 0.75, 27.17], [-3.59, 3.83, 27.18], [-7.22, -4.63, 43.8], [-8.39, -1.57, 43.82], [-8.39, -1.57, 40.53], [-7.22, -4.62, 40.53], [-7.22, -4.63, 37.19], [-8.39, -1.57, 37.19], [-8.39, -1.57, 33.85], [-7.22, -4.63, 33.85], [-7.18, -4.68, 30.56], [-8.37, -1.63, 30.61], [-8.36, -1.73, 27.35], [-7.18, -4.81, 27.45]], "relaxed_positions_A": [[-2.55, -1.77, 7.05], [-1.1, -0.03, 6.58], [-4.07, 2.26, 7.16], [-1.44, 2.84, 7.5], [-5.23, 0.91, 7.83], [-3.88, -0.42, 8.16], [-3.79, 4.39, 8.84], [-2.58, 2.93, 9.01], [-1.24, 1.06, 9.42], [-3.75, 1.69, 9.88], [-9.24, -2.45, 10.23], [-2.84, -0.45, 10.28], [-5.36, 2.08, 11.48], [-4.06, 4.05, 11.51], [-4.42, -0.1, 11.91], [-1.88, 0.53, 12.22], [-2.83, 4.71, 12.73], [-1.63, 3.31, 12.99], [-4.22, 2.1, 13.48], [-3.03, 0.71, 13.75], [-1.63, -1.23, 14.25], [-4.18, -0.6, 14.56], [-1.83, 1.37, 15.0], [-5.57, 3.33, 15.01], [-0.68, -0.22, 16.24], [-4.42, 1.74, 16.26], [-2.07, 3.71, 16.7], [-4.62, 4.34, 17.0], [-3.22, 2.4, 17.51], [-2.03, 1.01, 17.77], [-4.62, -0.2, 18.27], [-3.42, -1.6, 18.53], [-4.38, 2.58, 19.04], [-1.83, 3.21, 19.34], [-2.23, -0.95, 19.8], [-0.88, 1.02, 19.81], [-3.36, 3.56, 21.05], [-4.85, -0.59, 20.98], [-2.48, 1.38, 21.43], [-5.0, 2.07, 21.73], [-3.62, 0.08, 22.17], [-2.36, -1.26, 22.56], [-2.28, 3.41, 23.22], [-0.89, 2.18, 23.66], [-4.66, 0.39, 23.69], [-1.93, 0.89, 24.6], [-5.24, 3.09, 24.66], [-3.56, 4.76, 24.46], [-7.65, -1.77, 7.05], [-6.2, -0.03, 6.58], [-6.82, -3.85, 7.16], [-6.54, 2.84, 7.5], [-7.98, -5.2, 7.83], [-8.98, -0.42, 8.16], [-6.53, -1.72, 8.84], [-5.33, -3.18, 9.01], [-6.34, 1.06, 9.42], [-6.49, -4.42, 9.88], [-4.14, -2.45, 10.23], [-7.94, -0.45, 10.28], [-8.11, -4.03, 11.48], [-6.8, -2.06, 11.51], [-9.52, -0.1, 11.91], [-6.97, 0.53, 12.22], [-5.57, -1.41, 12.73], [-4.38, -2.8, 12.99], [-6.97, -4.01, 13.48], [-8.12, 0.71, 13.75], [-6.72, -1.23, 14.25], [-9.27, -0.6, 14.56], [-6.93, 1.37, 15.0], [-8.32, -2.78, 15.01], [-5.77, -0.22, 16.24], [-7.16, -4.38, 16.26], [-4.82, -2.41, 16.7], [-7.37, -1.77, 17.0], [-5.97, -3.71, 17.51], [-7.13, 1.01, 17.77], [-9.71, -0.2, 18.27], [-8.52, -1.6, 18.53], [-7.12, -3.54, 19.04], [-4.57, -2.9, 19.34], [-7.34, -0.93, 19.77], [-5.98, 1.05, 19.78], [-6.2, -2.54, 21.03], [-9.92, -0.56, 21.07], [-7.56, 1.45, 21.48], [-7.74, -4.07, 21.97], [-8.74, 0.16, 22.3], [-7.51, -1.23, 22.52], [-5.04, -2.48, 23.06], [-6.11, 2.23, 23.3], [-9.81, 0.25, 23.83], [-7.18, 0.95, 24.18], [-7.83, -2.84, 24.84], [-6.23, -1.11, 24.35], [-5.37, -0.57, 43.89], [-6.54, 2.49, 43.9], [-6.55, 2.49, 40.62], [-5.37, -0.57, 40.62], [-5.37, -0.57, 37.28], [-6.55, 2.49, 37.28], [-6.55, 2.49, 33.94], [-5.37, -0.57, 33.94], [-5.36, -0.61, 30.58], [-6.51, 2.45, 30.5], [-6.54, 2.32, 26.97], [-5.36, -0.74, 27.13], [-3.54, 3.51, 43.89], [-2.36, 0.45, 43.9], [-2.37, 0.45, 40.62], [-3.54, 3.51, 40.62], [-3.54, 3.5, 37.28], [-2.37, 0.45, 37.28], [-2.37, 0.45, 33.94], [-3.54, 3.5, 33.94], [-3.59, 3.59, 30.62], [-2.42, 0.54, 30.59], [-2.45, 0.75, 27.26], [-3.6, 3.81, 27.29], [-7.2, -4.64, 43.89], [-8.37, -1.59, 43.9], [-8.38, -1.59, 40.62], [-7.2, -4.64, 40.62], [-7.2, -4.65, 37.28], [-8.38, -1.59, 37.28], [-8.38, -1.59, 33.94], [-7.2, -4.65, 33.94], [-7.17, -4.7, 30.66], [-8.36, -1.66, 30.68], [-8.35, -1.77, 27.45], [-7.16, -4.85, 27.52]], "largest_force_eV_per_A": 0.025}, "run_times": ["structure search with the learned potential PET-MAD and D3 (132 atoms): 222 s on 16 vCPUs (AMD EPYC).", "r²SCAN+rVV10 potentials and edges of a bulk crystal in our DFT code (12 atoms): 18 s on 16 vCPUs (AMD EPYC).", "HSE06 band edges of a bulk crystal in our DFT code (12 atoms): 48 s on 16 vCPUs (AMD EPYC).", "r²SCAN+rVV10 potentials and edges of a bulk crystal in our DFT code (2 atoms): 7 s on 16 vCPUs (Intel Xeon).", "HSE06 band edges of a bulk crystal in our DFT code (2 atoms): 6 s on 16 vCPUs (AMD EPYC).", "r²SCAN+rVV10 relaxation of a slab in our DFT code, 2 runs (96 to 132 atoms): 318 to 2,077 s each on 16 vCPUs (AMD EPYC, Intel Xeon).", "r²SCAN+rVV10 single point of a slab in our DFT code, 2 runs (96 to 132 atoms): 126 to 620 s each on 16 vCPUs (AMD EPYC, Intel Xeon).", "r²SCAN+rVV10 relaxation of a slab in our DFT code (36 atoms): 37 s on 16 vCPUs (Intel Xeon).", "r²SCAN+rVV10 single point of a slab in our DFT code (36 atoms): 17 s on 16 vCPUs (Intel Xeon)."]}